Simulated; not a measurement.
{"series": "Crystals of Cu and O", "what_changes": "the composition, and with it the structure", "about": "These values are gathered from the members' own records, and the series may have further members that aren't given here. A pair of members is compared in the methods that have both. The methods disagree on it if two put it in opposite orders, each by more than any stated margin, and it's otherwise too close to tell if one is within that margin. Signs are counted likewise. A percentage is null where the mean size is within the margin. Agreement between methods doesn't show that they're right.", "quantities": [{"quantity": "the static energy of formation from the elements, in eV an atom", "methods_and_checks": ["Plane-wave PAW DFT, with no Hubbard U or spin–orbit coupling. rev-vdW-DF2 made the structures, and the other functionals are single points on those. Each energy had a search for lower electronic states, and is extrapolated to no smearing. optB88-vdW is close kin to rev-vdW-DF2, so their agreement shows little, and RPBE has no dispersion, which leaves layered and molecular crystals strained or unbound. O is counted from the free molecule. This sort of solid hasn't been checked against measurements here."], "members": [{"member": "Cu2O in Pn-3m (224)", "rev-vdW-DF2": -0.47, "r²SCAN+rVV10": -0.492, "optB88-vdW": -0.535, "RPBE": -0.331}, {"member": "Cu4O3 in Fddd (70)", "rev-vdW-DF2": -0.581, "r²SCAN+rVV10": -0.67, "optB88-vdW": -0.652, "RPBE": -0.399}, {"member": "CuO in P4_2/mmc (131)", "rev-vdW-DF2": -0.684, "r²SCAN+rVV10": -0.799, "optB88-vdW": -0.753, "RPBE": -0.448}], "agreement": {"margin": 0.01, "all methods": {"on_each_member's_sign": {"agree": 3, "disagree": 0}, "on_each_pair's_order": {"agree": 3, "disagree": 0}}, "r²SCAN+rVV10 against rev-vdW-DF2": {"on_each_member's_sign": {"agree": 3, "disagree": 0}, "on_each_pair's_order": {"agree": 3, "disagree": 0}, "mean_difference": -0.0753, "mean_absolute_difference_as_percent_of_the_mean_size": 13.0, "mean_absolute_difference_in_changes_between_members_as_percent_of_their_mean_size": 43.5}, "optB88-vdW against rev-vdW-DF2": {"on_each_member's_sign": {"agree": 3, "disagree": 0}, "on_each_pair's_order": {"agree": 3, "disagree": 0}, "mean_difference": -0.0683, "mean_absolute_difference_as_percent_of_the_mean_size": 11.8, "mean_absolute_difference_in_changes_between_members_as_percent_of_their_mean_size": 2.8}, "RPBE against rev-vdW-DF2": {"on_each_member's_sign": {"agree": 3, "disagree": 0}, "on_each_pair's_order": {"agree": 3, "disagree": 0}, "mean_difference": 0.186, "mean_absolute_difference_as_percent_of_the_mean_size": 32.1, "mean_absolute_difference_in_changes_between_members_as_percent_of_their_mean_size": 45.3}}}]}